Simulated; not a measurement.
{"title": "Diffusion of Pt through Ta₂N, as an interstitial", "series": ["Guests in Ta₂N, between the sites", "Pt in conducting nitrides, between the sites"], "method": "Plane-wave PAW DFT in our DFT code, in a neutral periodic cell of the ideal crystal, of fixed size, at 0 K, with no zero-point energy or spin–orbit coupling. The learned potential PET-OMat-S 1.0 proposed starting structures, and gives none of the values. r²SCAN relaxed them with quicker settings: a 2×2×2 k-mesh, a smearing of 0.2 eV, coarser grids, larger cores for a host's late metals, and plane waves that fade out around 390 eV. r²SCAN's energies are single points at those structures, on a 6×6×6 mesh (interpolated from a coarser one) with that cutoff at 570 eV and a search for lower electronic and magnetic states, and are extrapolated from a smearing of 0.1 eV to none. PBEsol, RPBE and optB86b-vdW gave single points on the coarse mesh, with spin only where r²SCAN has moments and with those structures stretched to each one's own lattice, and take r²SCAN's correction for the mesh. Tantalum has 13 valence electrons.", "search": "The potential found 12 forms and tried 68 paths between them. r²SCAN then made 17 relaxations, screened the saddles that could matter by single points, and made 8 climbing-image elastic bands, from bent starts. No saddle's vibrations were calculated. The search lets the guest push out a host atom that stays near, but adds no other defect to the ideal crystal. This is diffusion through the perfect lattice, while in a real film grain boundaries are often much faster.", "definitions": "The migration barrier is the highest saddle of the lowest path found on which the guest can travel without end, over the defect's lowest form. The highest saddle over the guest's own element is the solution energy plus the barrier. The guest comes from face-centred cubic Pt. A relaxation volume is by how much the defect would swell the crystal at a fixed shape (which the bulk modulus also assumes), and directions are on the conventional cell's three axes.", "known_errors": "Interstitials' barriers in compounds haven't been checked against measurements. In tests, a final mesh 1.6 times as dense moved 9 barriers by 0.01 eV on average (0.4% of their size, and 0.03 eV at most), and 21 vacancies' formation energies by 0.03 eV on average (1.4% of their size, and 0.13 eV at most). Cells of twice the size moved 14 barriers by 0.09 eV on average (3.0% of their size, and 0.39 eV at most), and 12 vacancies' formation energies by 0.07 eV on average (2.3% of their size, and 0.29 eV at most). VASP in our DFT code's place moved 7 barriers by 0.01 eV on average (0.3% of their size, and 0.02 eV at most), and 4 vacancies' formation energies by 0.01 eV on average (0.3% of their size, and 0.02 eV at most). The search can miss a lower path or form. Of 53 routes that a test searched again, twice as hard and with other potentials, 4 ended with a saddle or a resting form over 0.1 eV lower, and 2 with one that much higher, by up to 23% of the barrier. ", "host": {"name": "Ta₂N", "structure": "ε-Fe₂N type, a hexagonal metal with half its octahedral holes filled", "space_group": "P-31m (162)", "r²SCAN lattice constants, Å": [5.29, 5.29, 4.931], "r²SCAN bulk modulus, GPa": 298, "supercell": "108 sites, at least 11.67 Å from their images", "formation energy, eV per atom": {"r²SCAN": -1.03, "PBEsol": -1.06, "RPBE": -0.78, "optB86b-vdW": -1.03}, "r²SCAN mean Bader charges, e": {"Ta": 0.93, "N": -1.85}, "r²SCAN chemical potentials, in eV from the pure elements'": {"Ta-rich": {"Ta": 0.0, "N": -3.09}, "N-rich": {"Ta": -1.54, "N": 0.0}}}, "values": {"migration barrier, eV": {"r²SCAN": 1.95, "PBEsol": 1.79, "RPBE": 1.78, "optB86b-vdW": 1.72}, "solution energy, eV": {"r²SCAN": 5.53, "PBEsol": 5.71, "RPBE": 5.42, "optB86b-vdW": 5.48}, "highest saddle over the guest's own element, eV": {"r²SCAN": 7.48, "PBEsol": 7.5, "RPBE": 7.2, "optB86b-vdW": 7.21}, "directions": "That barrier is for travel within the (0 0 1) plane or any equivalent.", "migration barrier in all three dimensions (an upper bound), eV": {"r²SCAN": 3.49, "PBEsol": 3.42, "RPBE": 3.1, "optB86b-vdW": 3.24}, "agreement": "r²SCAN, PBEsol, RPBE and optB86b-vdW put the migration barrier from 1.72 to 1.95 eV, a spread of 12% of r²SCAN's value."}, "rates": {"about": "Each is log₁₀ of a rate in s⁻¹, as ν exp(−E/kT) with that functional's energy. ν is 3.4 THz, the frequency in a sine-shaped well of the limiting hop's r²SCAN height, length and mass. That leaves out the entropy and the number of equivalent hops, which can add two or more decades, and an error of 0.1 eV is 0.75 decades at 400 °C.", "one interstitial's passages over the highest saddle": {"100 °C": {"r²SCAN": -13.8, "PBEsol": -11.6, "RPBE": -11.5, "optB86b-vdW": -10.7}, "400 °C": {"r²SCAN": -2.1, "PBEsol": -0.9, "RPBE": -0.8, "optB86b-vdW": -0.4}, "800 °C": {"r²SCAN": 3.4, "PBEsol": 4.1, "RPBE": 4.2, "optB86b-vdW": 4.4}}}, "the lowest form, in r²SCAN": {"form": "The guest lies off the sites, 1.01 Å from the nearest. Empty or shared site: N (1.0 Å from the guest). An atom of N (3.4 Å from the guest) lies off the sites, 2.14 Å from an atom of Ta.", "guest's nearest atoms' distances, Å": {"Ta": [2.38, 2.38, 2.38, 2.8, 2.8, 2.8]}, "guest's Bader charge, e": -1.86, "guest's Bader volume, Å³": 21.0, "guest's moment, μB": 0.0, "relaxation volume, Å³": 22.4, "atoms around the guest (x y z from it, Å)": "Ta 2.32 -0.29 -0.45; Ta -1.41 -1.87 -0.45; Ta -0.91 2.15 -0.45; Ta 0.87 1.55 2.17; Ta 0.91 -1.53 2.17; Ta -1.78 -0.02 2.17; Ta 0.90 1.51 -2.64; Ta 0.86 -1.53 -2.64; Ta -1.76 0.02 -2.64; N 0.00 0.00 3.35; N 0.04 3.20 1.07; N 2.75 -1.64 1.07; N -2.79 -1.56 1.07; N 2.70 1.53 -1.47; N -0.03 -3.10 -1.47; N -2.68 1.58 -1.47"}, "the highest saddle, in r²SCAN": {"on a hop in which": "the guest moves 1.51 Å", "guest's nearest atoms' distances, Å": {"Ta": [2.29, 2.29, 2.66, 2.66, 2.67, 2.67], "N": [2.76, 2.76, 2.97, 2.97]}, "guest's Bader charge, e": -1.34, "guest's Bader volume, Å³": 18.2, "guest's moment, μB": 0.0, "relaxation volume, Å³": 19.9, "atoms around the guest (x y z from it, Å)": "Ta 0.72 -1.25 1.77; Ta -0.73 1.26 -1.77; Ta -0.39 -2.32 -1.25; Ta 2.21 -0.82 -1.25; Ta -2.21 0.83 1.26; Ta 0.39 2.32 1.26; N 1.38 -2.39 0.00; N -1.38 2.39 0.01; N -1.35 -0.72 -2.55; N 1.29 0.81 -2.55; N -1.30 -0.80 2.56; N 1.35 0.72 2.56; Ta -3.04 -0.73 -1.24; Ta 2.16 2.27 -1.24; Ta -2.16 -2.26 1.25; Ta 3.04 0.74 1.25"}, "path": {"about": "Energies here are r²SCAN's with the quicker settings, over form A, which is the lowest with the final ones. These hops can be repeated without end, and each round advances the guest by 2.65 Å along [0 1 0] on average.", "forms": {"A": {"energy, eV": 0.0, "form": "The guest lies off the sites, 1.01 Å from the nearest. Empty or shared site: N (1.0 Å from the guest). An atom of N (3.4 Å from the guest) lies off the sites, 2.14 Å from an atom of Ta."}, "B": {"energy, eV": 0.94, "form": "The guest lies off the sites, 1.68 Å from the nearest."}}, "hops": [{"from": "B", "to": "B", "in which": "the guest moves 1.51 Å", "top, eV": 1.98}, {"from": "B", "to": "B", "in which": "the guest moves 1.33 Å", "top, eV": 1.37}]}, "run_times": ["r²SCAN relaxation of the perfect supercell, in our DFT code (108 atoms): 62 s on 16 vCPUs (AMD EPYC).", "r²SCAN single points at the full cutoff, on the fine mesh with a search for lower electronic states, and on the coarse mesh, in our DFT code, 3 runs (108 to 109 atoms): 476 to 744 s each on 32 vCPUs (AMD EPYC, Intel Xeon).", "single points in PBEsol, RPBE, optB86b-vdW, in our DFT code (108 atoms): 561 s on 8 vCPUs (Intel Xeon).", "relaxations of a reference crystal or molecule in each functional, in our DFT code, 8 runs (1 to 9 atoms): 7 to 70 s each on 8 vCPUs (AMD EPYC).", "a search for forms and paths with the learned potential PET-OMat-S 1.0, which only proposes structures (109 atoms): 1,133 s on 8 vCPUs (Intel Xeon).", "a stretch of the search for the lowest path, which is many r²SCAN relaxations and elastic bands, in our DFT code, 3 runs (109 atoms): 1,793 to 3,190 s each on 16 vCPUs (AMD EPYC, Intel Xeon).", "r²SCAN single points at the full cutoff, on the fine mesh with a search for lower electronic states, and on the coarse mesh, in our DFT code (109 atoms): 41 s on one H100.", "single points in PBEsol, RPBE, optB86b-vdW, in our DFT code (109 atoms): 24 s on one H100."]}